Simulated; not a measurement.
{"formula": "Hf3V2Ga3", "space_group": "P6_3/mcm", "property": "Bader charges", "method": {"name": "r²SCAN, with Bader's analysis of the density", "program": "our DFT code", "known_error": "In our tests on over 100 crystals, our DFT code's and VASP's mean charges of an element differed by 0.01 e in the median, and by about 0.3 e at most, in perchlorates, where our DFT code's match a calculation with all the electrons."}, "notes": ["Sites are numbered by element in the order of the structure's list, and are given only where an element's atoms differ by 0.05 e or more.", "A range is over the atoms of one site, which the magnetic order or its distortion makes unlike.", "A Bader charge is not an oxidation state: in a salt it's usually smaller, and in an alloy it also counts how the atoms share the space.", "Our own script averages the atoms' charges, and gives any maximum of the density on a bond between two like atoms of a non-metal or metalloid to those atoms.", "Electrons between the atoms, as in an electride, count as an atom's unless the density has a maximum there.", "The values leave out spin–orbit coupling."], "caution": "The crystal's structure or ground state is in some doubt; see the notes after the results.", "structure": {"cell": {"a": 7.776, "c": 5.278}, "sites": [["Hf", "6g", 0.2449, 0, 0.25], ["V", "4d", "1/3", "2/3", 0], ["Ga", "6g", 0.5987, 0, 0.25]], "relaxed_in": "r²SCAN", "starting_structure": "a guess, made by putting other elements into another crystal's structure, and relaxing or resizing it with learned potentials"}, "values": {"mean_charges_e": {"Hf": 1.11, "V": 0.65, "Ga": -1.55}, "charges_of_unlike_sites_e": {"Ga": {"from": -1.57, "to": -1.51}}, "mean_basin_volumes_Å3": {"Hf": 16.8, "V": 12.7, "Ga": 20.8}}, "ground_state": {"method": "r²SCAN", "program": "our DFT code", "energy_above_hull_meV_per_atom": 0, "magnetic_order": "antiferromagnetic"}, "notes_on_the_results": {"notes": ["The remaining notes are on the crystal's structure and ground state.", "Only some starts reach its moments, and DFT often gives such a metal moments that the real one lacks, so this one's may not be real.", "In its magnetic order, a distortion shifts atoms by up to 0.02 Å, which is averaged out in the structure that is given."]}, "run_times": {"this_property": ["Our DFT code, r²SCAN single point with Bader charges (32 atoms, 168 k-points, spin-polarised): 3.5 min on 16 vCPUs (Intel Xeon)."]}}